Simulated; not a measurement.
{"formula": "RaMn2P2", "space_group": "I4/mmm", "property": "band gap", "method": {"name": "HSE06, without phonons or spin–orbit coupling, but for the values that name the coupling", "program": "dft", "known_error": "In our tests on 44 magnetic insulators of 3d metals, HSE06 missed the measured gap, mostly an edge of absorption, by 0.7 eV on average, and was usually too wide."}, "notes": ["HSE06's band edges were sought on its k-mesh, at points where the ground state's bands lie at or near their edges, and where its own levels pointed to a narrower gap. So a place that symmetry doesn't fix is usually taken from those bands, and is only rough.", "That is with the moments along c, and is only an estimate, since a magnet's band edges may be other states in the two methods.", "Coordinates of k are in the reciprocal axes of the conventional cell.", "The remaining notes are on the crystal's structure and ground state.", "Nearly all the compounds of Ra from which the hull is built are copies of like elements' compounds, so a missing competing phase is likelier than usual.", "r²SCAN can choose the wrong magnetic order, or give one to a crystal that really has none."], "structure": {"cell": {"a": 4.08, "c": 13.367}, "sites": [["Ra", "2a", 0, 0, 0], ["Mn", "4d", 0, 0.5, 0.25], ["P", "4e", 0, 0, 0.3513]], "relaxed_in": "r²SCAN", "starting_structure": "a guess, made by putting other elements into another crystal's structure, with its cell estimated from like compounds, by learned potentials and a fit to DFT's volumes"}, "values": {"band_gap_eV": 1.13, "gap_type": "indirect", "valence_top_at": "near k = (0.04, 0.04, 0)", "conduction_bottom_at": "zone-boundary point k = (0, 0, 1)", "least_direct_gap_eV": 1.31, "least_direct_gap_at": "zone-boundary point k = (0, 0, 1)", "band_gap_with_spin_orbit_eV": 1.13}, "ground_state": {"method": "r²SCAN", "program": "dft", "energy_above_hull_meV_per_atom": 0, "band_gap_eV": 0.63, "band_gap_with_spin_orbit_eV": 0.62, "magnetic_order": "antiferromagnetic"}, "notes_on_the_results": {"notes": ["Spin–orbit coupling doesn't change the gap in r²SCAN on this structure, and so is taken not to change HSE06's."]}, "run_times": {"this_property": ["HSE06 single point with band energies, 2 runs (5 atoms, 75 k-points, spin-polarised): 13 s (bands at 1 k-point) and 14 s (bands at 4 k-points) on 16 vCPUs (AMD EPYC)."]}}